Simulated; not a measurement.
{"formula": "Ga4CO4", "space_group": "Cmc2_1", "property": "lattice thermal conductivity", "of": {"temperature_K": 600}, "method": {"name": "the phonons' Boltzmann equation with three-phonon, four-phonon and isotope scattering, and wave-like tunnelling between branches, on forces from r²SCAN", "program": "The DFT code, phono3py 4.13 and FourPhonon 1.3, with our own scripts for the force constants", "known_error": "In our test of r²SCAN near 300 K on 44 crystals that are bonded in three dimensions, it lay typically 13% above single crystals' measured values and 50% above polycrystals', and one in ten was off by a factor of 2."}, "notes": ["The crystal is taken as perfectly ordered, and any mixing of its elements on one kind of site, as in a solid solution, would usually lower the conductivity, and greatly if their masses differ widely.", "The conductivity is a mean over directions, for the perfect lattice as it is at 0 K, whether or not that survives to this temperature.", "The force constants were fitted to the forces in 78 randomly displaced supercells, with Born charges found by perturbation theory with r²SCAN.", "The strongest bonds set the cubic forces' share, which says little of a loosely held atom.", "The carriers' medians are weighted by the heat that each mode carries, and that of the free path needn't be the product of the other two. These medians follow whichever modes still carry the heat, so more scattering can raise them.", "Branches are counted from the lowest at each wavevector.", "The phonons' mesh has 350 wavevectors, and a listed mode's share of the heat is that of all its equivalent wavevectors together. The modes nearest Γ also stand for the longer waves that the mesh misses, so their shares, and those of the lowest frequencies, depend on the mesh.", "Tunnelling between branches is in the conductivity, and is left out of the shares of the heat and of the medians.", "An element's sites are numbered in the order in which the structure lists them.", "Wavevectors q are in the reciprocal axes of the conventional cell.", "The remaining notes are on the crystal's structure and ground state.", "The gap in r²SCAN is typically 20 to 30% too narrow, by our tests."], "values": {"conductivity_W_per_m_K": 8.5, "conductivity_by_axis_W_per_m_K": {"a": 11, "b": 6.4, "c": 8.3}, "isotopically_pure_conductivity_W_per_m_K": 8.5, "conductivity_in_100_nm_grains_W_per_m_K": 4.8, "conductivity_by_axis_within_one_100_nm_grain_W_per_m_K": {"a": 6.4, "b": 3.4, "c": 4.5}, "frequency_below_which_heat_is_carried_in_100_nm_grains_cm-1": {"50%": 78, "90%": 194}, "percent_of_heat_by_the_lowest_three_branches_in_100_nm_grains": 64, "lattice_thermal_diffusivity_mm2_per_s": 3.1, "isochoric_heat_capacity_MJ_per_m3_K": 2.78, "heat_carriers": {"median_free_path_nm": 81, "median_speed_km_per_s": 3.1, "median_lifetime_ps": 20, "percent_of_heat_capacity_that_carries_half_the_heat": 0.51}, "frequency_below_which_heat_is_carried_cm-1": {"50%": 59, "90%": 140}, "percent_of_heat_by_frequency_cm-1": {"0 to 50": 38, "50 to 75": 30, "75 to 100": 13, "100 to 125": 7, "125 to 150": 3, "150 to 175": 2, "175 to 200": 2, "200 to 225": 1, "over 225": 4}, "percent_of_heat_by_branch": {"1": 32, "2": 27, "3": 19, "4": 6, "5": 2, "6": 1, "7 to 54": 12}, "modes_that_carry_the_most_heat": [{"branch": 3, "at": "q = (1/7, 0, 0)", "equivalent_wavevectors": 2, "frequency_cm-1": 59, "speed_km_per_s": 7.2, "lifetime_ps": 27, "percent_of_heat": 3.3}, {"branch": 1, "at": "q = (0, 0, 1/5)", "equivalent_wavevectors": 2, "frequency_cm-1": 26, "speed_km_per_s": 3.7, "lifetime_ps": 120, "percent_of_heat": 3.2}, {"branch": 1, "at": "q = (1/7, 0, 0)", "equivalent_wavevectors": 2, "frequency_cm-1": 27, "speed_km_per_s": 3.3, "lifetime_ps": 120, "percent_of_heat": 3.2}, {"branch": 2, "at": "q = (1/7, 1/5, 1/5)", "equivalent_wavevectors": 8, "frequency_cm-1": 48, "speed_km_per_s": 3.4, "lifetime_ps": 36, "percent_of_heat": 2.9}, {"branch": 3, "at": "q = (1/7, 0, 1/5)", "equivalent_wavevectors": 4, "frequency_cm-1": 75, "speed_km_per_s": 6.7, "lifetime_ps": 16, "percent_of_heat": 2.7}, {"branch": 1, "at": "q = (0, 1/5, 0)", "equivalent_wavevectors": 2, "frequency_cm-1": 26, "speed_km_per_s": 3.2, "lifetime_ps": 110, "percent_of_heat": 2.6}, {"branch": 1, "at": "q = (1/7, 1/5, 1/5)", "equivalent_wavevectors": 8, "frequency_cm-1": 41, "speed_km_per_s": 2.9, "lifetime_ps": 42, "percent_of_heat": 2.4}, {"branch": 1, "at": "q = (1/7, 0, 1/5)", "equivalent_wavevectors": 4, "frequency_cm-1": 37, "speed_km_per_s": 3.3, "lifetime_ps": 58, "percent_of_heat": 2.4}], "heat_capacity_weighted_anharmonic_linewidth_percent_of_frequency": 1.9, "cubic_forces_at_classical_thermal_displacements_percent_of_harmonic": 22, "four_phonon_percent_of_heat_carrying_phonons_scattering": 12, "tunnelling_percent_of_conductivity": 4}, "structure": {"cell": {"a": 5.952, "b": 8.778, "c": 9.356}, "sites": [["Ga", "4a", 0, 0.061, 0], ["Ga", "4a", 0, 0.3967, 0.0773], ["Ga", "8b", 0.2346, 0.3302, 0.7834], ["C", "4a", 0, 0.1967, 0.1688], ["O", "4a", 0, 0.1886, 0.8351], ["O", "4a", 0, 0.436, 0.6932], ["O", "8b", 0.2436, 0.069, 0.4615]], "relaxed_in": "r²SCAN", "starting_structure": "a guess, made by putting other elements into another crystal's structure, and relaxing or resizing it with learned potentials"}, "ground_state": {"method": "r²SCAN", "program": "dft", "energy_above_hull_meV_per_atom": 62, "magnetic_order": "none"}, "notes_on_the_results": {"notes": ["The conductivity would be 14% higher without four-phonon scattering, and unchanged in the relaxation-time approximation.", "Our own correction for the longest sound waves, which phono3py's mesh samples poorly, gives 17% of the conductivity.", "The grains' walls are taken to scatter every phonon. The conductivity in grains includes 0.38 W/(m K) of tunnelling, which was calculated again with the walls' scattering added to the modes' widths. The values by axis within one grain include tunnelling.", "Tunnelling isn't calculated again for the mean values without four-phonon scattering and with one isotope of each element, but is held at 0.38 W/(m K).", "By the fitted force constants, the lowest optical mode at Γ is 95 cm⁻¹, moving the atoms mostly along a, with 81% of its kinetic energy on Ga (73% on Ga3) and 17% on O; and the lowest mode of the waves that double the cell, at q = (0, 0, 1/2), is 64 cm⁻¹, moving the atoms mostly along a, with 80% of its kinetic energy on Ga (44% on Ga3 and 18% on Ga1) and 17% on O. A mode can be low because its atoms are heavy, so these shares needn't show which atom is held most loosely.", "A separate calculation of its harmonic spectrum, by frozen waves, found no imaginary mode at its own wavevectors."]}, "run_times": {"this_property": ["Drawing of randomly displaced supercells: 1 s on 4 vCPUs (AMD EPYC).", "r²SCAN single point, 70 runs: from 5 s (54 atoms, 2×2×2 k-mesh) to 29 s (90 atoms, 6 k-points) on 16 vCPUs, summing to 16 min.", "r²SCAN single point, 12 runs: from 11 s (54 atoms, 4 k-points) to 19 s (54 atoms, 6 k-points) on 4 vCPUs (Intel Xeon), summing to 2.9 min.", "r²SCAN DFPT permittivity and Born charges with their ground state (18 atoms, 48 k-points, further k-points of its own for the field's response): 17 s on 16 vCPUs (Intel Xeon).", "phono3py and FourPhonon, phonon Boltzmann transport with three-phonon scattering and randomly sampled four-phonon processes, after a fit of force constants to given forces (18 atoms, 350 three-phonon q-points): 4.7 min on 16 vCPUs (Intel Xeon).", "Together these used 5.8 vCPU-hours."]}}